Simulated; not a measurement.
{"formula": "Ca4V2O9", "space_group": "P-3c1", "property": "surface energy and band edges", "of": {"face": "(1 0 -1 0)", "termination": "half a plane of V2O, with O at 0.21 Å beneath it as cut"}, "method": {"name": "r²SCAN on a slab", "program": "dft"}, "notes": ["The cut leaves half of one plane on each side, and a face that ends in a whole plane can have very different values.", "The cut breaks 12.7 V–O (1.78 to 2.03 Å) and 7.6 Ca–O (2.21 to 2.31 Å) bonds per nm², for the two new faces together.", "The slab is bare and stoichiometric. A learned potential (PET-OMat) chose its cut and starting positions, from which r²SCAN relaxed it, with its middle held.", "The remaining notes are on the crystal's structure and ground state.", "In our tests on thirteen oxides of pentavalent V, the gap in r²SCAN was from 13% narrower than the measured one to 30% wider, and more often wider."], "caution": "Some of these results are doubtful; see the notes after them.", "structure": {"cell": {"a": 5.496, "c": 14.283}, "sites": [["Ca", "4d", "1/3", "2/3", 0.0305], ["Ca", "4d", "1/3", "2/3", 0.3034], ["V", "4c", 0, 0, 0.1477], ["O", "6f", 0.2563, 0, 0.25], ["O", "12g", 0.0434, 0.3079, 0.9093]], "relaxed_in": "r²SCAN", "starting_structure": "a guess, made by putting other elements into a known structure and scaling its cell", "slab": {"atoms": 90, "thickness_A": 14.3, "surface_cell": {"a": 5.5, "b": 14.28, "gamma": 90.0}}}, "values": {"surface_energy_J_per_m2": null, "ionisation_energy_eV": null, "electron_affinity_eV": null}, "ground_state": {"method": "r²SCAN", "program": "dft", "energy_above_hull_meV_per_atom": 125, "magnetic_order": "none"}, "notes_on_the_results": {"notes": ["More than 3.5 Å below the face, neighbouring atoms move 0.7 Å against each other as the slab relaxes, so it may no longer be a piece of this crystal. So its figures are unreliable, and none is given as a value."], "on_the_method": {"known_error": "None applies, since it gives no value."}}, "run_times": {"this_property": ["The learned potential PET-OMat, first guess at the structure, which DFT may not use (30 atoms): 8 s on 4 vCPUs (AMD EPYC).", "The learned potential PET-OMat, screening and relaxations of candidate slabs, 4 runs: from 3.0 min (at most 128 atoms, 1 face) to 11 min (at most 200 atoms, 3 faces) on 16 vCPUs, summing to 28 min.", "r²SCAN relaxation in a fixed cell, 7 runs (cell with vacuum): from 9 s (30 atoms, 9 k-points, 7 steps) to 1.8 min (150 atoms, 3 k-points, 12 steps) on 16 vCPUs, summing to 6.2 min.", "r²SCAN single point, 5 runs (30 atoms): from 13 s (32 k-points) to 35 s (56 k-points) on 4 vCPUs (AMD EPYC), summing to 1.8 min.", "r²SCAN single point, 7 runs (cell with vacuum): from 9 s (60 atoms, 16 k-points) to 2.0 min (150 atoms, 8 k-points) on 16 vCPUs (AMD EPYC), summing to 6.0 min.", "r²SCAN single point with band energies, 3 runs (cell with vacuum): from 21 s (60 atoms, 16 k-points, bands at 14 k-points) to 3.8 min (150 atoms, 8 k-points, bands at 22 k-points) on 16 vCPUs (AMD EPYC), summing to 7.2 min.", "r²SCAN single point with band energies (30 atoms, 36 k-points, bands at 1 k-point): 10 s on 4 vCPUs (AMD EPYC).", "HSE06 single point with band energies (30 atoms, 36 k-points, bands at 1 k-point): 36 s on 16 vCPUs (AMD EPYC).", "HSE06 single point, 2 runs (cell with vacuum): 19 s (30 atoms, 9 k-points) and 86 s (90 atoms, 3 k-points) on 16 vCPUs (AMD EPYC).", "Together these used 13 vCPU-hours.", "These runs were for 4 cuts of its faces together."]}}